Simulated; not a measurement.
{"formula": "AuGeBi", "space_group": "C2", "property": "orbital make-up of the electronic states", "method": {"name": "r²SCAN+rVV10, with Löwdin's projections of the states", "program": "our DFT code", "known_error": "In our tests on 61 crystals, our DFT code and VASP agreed within 0.05 eV on a centre and 1 point on a share nine times in ten, but another choice of orbitals often changes a share by 10 to 60% of itself, and typically moves a centre by 0.1 eV, or by 0.3 for an early metal's d and 0.7 for a metal's p."}, "notes": ["Our DFT code projects the states on free atoms' orbitals, made orthogonal by Löwdin's method, and our own script averages over energy, so counts and shares are approximate.", "A shell's centre is the mean energy of the middle 80% of its filled states, over all its element's atoms, and its marks are the means around their 10% and 90% points. Its count includes its share of the bonds, so a formally empty shell has one too.", "Energies are from the Fermi level, and states are counted down to −12 eV, or −17 for Ge 4s, Ge 4p, Bi 6s and Bi 6p. A shell may have gaps between its marks, so its centre is a mean and needn't be a level. Weight in a distant band can pull a mark far out, and the centre too.", "Densities of states are of both spins, and are converged to about 5%, except beside narrow peaks and in dips. Those at the Fermi level are averaged over about 0.1 eV, so beside a steep edge they take in its tail.", "The rest of the states lies in shells that aren't named, such as most elements' outer s, or in no orbital, as between the atoms. Most metals' empty p shells aren't projected on, so their neighbours' counts and shares take in part of that weight.", "These states are calculated without spin–orbit coupling, which would split Au 5d and Bi 6p."], "structure": {"cell": {"a": 7.473, "b": 6.778, "c": 6.787, "beta": 116.32}, "sites": [["Au", "4c", 0.244, 0, 0.2762], ["Ge", "4c", 0.1843, 0.8408, 0.5725], ["Bi", "4c", 0.2246, 0.6224, 0.1031]], "relaxed_in": "r²SCAN+rVV10", "starting_structure": "a guess, made by putting other elements into another crystal's structure, and relaxing or resizing it with learned potentials"}, "values": {"filled_shells": {"Au 5d": {"electrons_per_atom": 9.6, "centre_eV": -4.76, "lower_mark_eV": -6.0, "upper_mark_eV": -3.6}, "Ge 4s": {"electrons_per_atom": 1.5, "centre_eV": -8.52, "lower_mark_eV": -11.4, "upper_mark_eV": -3.2}, "Ge 4p": {"electrons_per_atom": 2.7, "centre_eV": -3.17, "lower_mark_eV": -7.8, "upper_mark_eV": -0.7}, "Bi 6s": {"electrons_per_atom": 1.8, "centre_eV": -11.02, "lower_mark_eV": -12.5, "upper_mark_eV": -5.8}, "Bi 6p": {"electrons_per_atom": 3.2, "centre_eV": -2.85, "lower_mark_eV": -7.0, "upper_mark_eV": -0.7}}, "states_at_the_fermi_level_per_eV_per_atom": 0.13, "mean_states_per_eV_per_atom_in_ranges_from_the_fermi_level": {"−1.5 to 0 eV": 0.45, "−0.3 to 0 eV": 0.12, "0 to 0.3 eV": 0.15, "0 to 1.5 eV": 0.31}, "shares_at_the_fermi_level_percent": {"Bi 6p": 38, "Ge 4p": 32, "Au 5d": 10, "Ge 4s": 9, "Bi 6s": 3, "the rest": 8}, "states_at_the_fermi_level_per_eV_per_atom_of_its_element": {"Au 5d": 0.039, "Ge 4s": 0.035, "Ge 4p": 0.13, "Bi 6s": 0.014, "Bi 6p": 0.15}}, "ground_state": {"method": "r²SCAN+rVV10", "program": "our DFT code", "energy_above_hull_meV_per_atom": 87, "magnetic_order": "none"}, "notes_on_the_results": {"notes": ["Within 1.5 eV of the Fermi level the density of states, per eV and atom and averaged over about 0.1 eV, is highest (0.73) at the lower end of that range. Within 1.5 eV of the Fermi level it is lowest (0.11) at −0.10 eV."]}, "run_times": {"this_property": ["Our DFT code, r²SCAN+rVV10 single point with density of states (6 atoms, 384 k-points, 2,156-point k-mesh for the density of states): 55 s on 16 vCPUs (Intel Xeon)."]}}